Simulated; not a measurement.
{"series": "Local modes of N_C–H_i in diamond, by charge", "what_changes": "the charge", "about": "These values are gathered from the members' own records, and the series may have further members that aren't given here. A pair of members is compared in the methods that have both. The methods disagree on it if two put it in opposite orders, each by more than any stated margin, and it's otherwise too close to tell if one is within that margin. Signs are counted likewise. A percentage is null where the mean size is within the margin. Agreement between methods doesn't show that they're right.", "quantities": [{"quantity": "the harmonic wavenumber of the highest local vibrational mode of the defect's light atoms and their neighbours, in cm⁻¹", "methods_and_checks": ["Plane-wave PAW DFT in VASP, by finite displacements, in cells of 64 to 224 sites. Each method relaxes the defect itself, on one fixed lattice. A mode counts as local only outside the host's phonon bands, so a defect with none may still vibrate faster than one whose mode lies in a gap between them. Another method's value is for the mode that is highest in r²SCAN, though it may not be that method's own highest. It's r²SCAN's value times their ratio, which may be from a smaller cell or fewer k-points. A small v is a vacancy. For modes of H, r²SCAN passed a check against 43 measured lines, mostly stretches, in Si, Ge, III–V and II–VI compounds and oxides. Taking the anharmonic fundamental where one is given, it was 3.3% off on average and 12% at worst, and its changes between defects in one host were 15% off, with the right sign in all 61 that were over 3%. Ten of those stretches have only a harmonic value, which was 5% too high on average. With the same anharmonic shifts, HSE06 was about 4% off (mostly too high), PBEsol 6% (mostly too low) and RPBE 3%."], "members": [{"member": "0", "note": "In r²SCAN it lies 149% above the host's phonon bands. The light atom with the largest share is H (94%), which is nearest to C at 1.04 Å and N at 1.30 Å.", "r²SCAN": 3359.0, "HSE06": 3402.0, "PBEsol": 3263.0, "RPBE": 3325.0}, {"member": "+1", "note": "In r²SCAN it lies 93% above the host's phonon bands. The light atom with the largest share is H (97%), which is nearest to N at 1.08 Å and C at 1.18 Å.", "r²SCAN": 2599.0, "HSE06": 2660.0, "PBEsol": 2679.0, "RPBE": 2627.0}], "agreement": {"margin": 10.0, "all methods": {"on_each_member's_sign": {"agree": 2, "disagree": 0}, "on_each_pair's_order": {"agree": 1, "disagree": 0}}, "HSE06 against r²SCAN": {"on_each_member's_sign": {"agree": 2, "disagree": 0}, "on_each_pair's_order": {"agree": 1, "disagree": 0}, "mean_difference": 52.0, "mean_absolute_difference_as_percent_of_the_mean_size": 1.7, "mean_absolute_difference_in_changes_between_members_as_percent_of_their_mean_size": 2.4}, "PBEsol against r²SCAN": {"on_each_member's_sign": {"agree": 2, "disagree": 0}, "on_each_pair's_order": {"agree": 1, "disagree": 0}, "mean_difference": -8.0, "mean_absolute_difference_as_percent_of_the_mean_size": 3.0, "mean_absolute_difference_in_changes_between_members_as_percent_of_their_mean_size": 23.2}, "RPBE against r²SCAN": {"on_each_member's_sign": {"agree": 2, "disagree": 0}, "on_each_pair's_order": {"agree": 1, "disagree": 0}, "mean_difference": -3.0, "mean_absolute_difference_as_percent_of_the_mean_size": 1.0, "mean_absolute_difference_in_changes_between_members_as_percent_of_their_mean_size": 8.2}}}]}